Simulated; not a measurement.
{"property": "nucleation of a metal on a surface: a small cluster, flat against heaped", "metal": "Co", "atoms": 6, "substrate": "α-cristobalite SiO₂(101) with 4.9 single silanols per nm²", "series": ["Co clusters on α-cristobalite SiO₂(101) with 4.9 single silanols per nm², by the number of atoms", "Clusters of 6 atoms on α-cristobalite SiO₂(101) with 4.9 single silanols per nm², by the metal", "Clusters of 6 Co atoms, by the substrate"], "slab": "The slab was cut from the bulk crystal, with two sheets of tetrahedra. Its lowest layers are held at the bulk's places, and their cut bonds are capped with H. Its top was annealed with the learned potential PET-MAD-S 1.6, and r²SCAN+rVV10 then chose among several forms. Its cell has 112 atoms.", "method": "Plane-wave PAW DFT, with a dipole correction, a 2×2 k-mesh and 0.03 eV of Gaussian smearing, from which the energies are extrapolated to none. r²SCAN+rVV10 (cutoff 570 eV) chose the structures. PBEsol (510 eV) and rev-vdW-DF2 (510 eV) relaxed those again wherever they give a value, with no wider search. All are on r²SCAN+rVV10's lattice. HSE06+D3(BJ) (510 eV) gives single points on r²SCAN+rVV10's structures. In the DFT code each final energy had a search for lower electronic states with collinear spins, which doesn't try every magnetic order. There is no spin–orbit, zero-point or thermal term, and no vibrations were calculated. The free atom is in each method's lowest state, which needn't be the real atom's.", "search": "The learned potentials PET-MAD-S v1.6.0 and PET-OMat-S v1.0.0 (with D3) and a third one relaxed 506 random, grown and altered starts, and any that split or came within 4.3 Å of its periodic image was dropped. r²SCAN+rVV10 at 450 eV on a 1×1 k-mesh shifted off Γ began to relax 16 of their low structures, and went on with 10, of which 4 had the full settings. A potential also chose some of the relaxations' steps, but every structure here ends on DFT's own forces (at most 0.06 eV/Å, or 0.08 in the other relaxed methods).", "definitions": "A cluster is heaped if an atom sits on top of others, or stands over 1.2 Å above one and clearly further from the slab, so an upright one counts. Any other is called flat, and can be tilted, puckered or even three-dimensional. Either may be a saddle. One under which a bond of the slab has parted counts apart, as reacted. Reactions, alloying and defects weren't searched for. But for their difference, the energies are of the lower of flat and heaped, and a positive binding is a gain.", "known_errors": "This method missed our own marks against measurements. In r²SCAN+rVV10, dimers' binding on metals had a median error of 47% (0.09 eV; always guessing the measured median gives 34%), too strong in 6 of 14, with the right sign in 10 of 11 changes over 0.1 eV. Lone atoms' binding, nearly all on metals, had a median error of 26% (0.53 eV; always guessing the measured median gives 15%), too strong in 21 of 26, with the right sign in 48 of 62 changes over 0.1 eV. Whether the flat cluster of six is the lower gave the observed wetting in 50 of 59 pairs, and wrongly said 'wets' in 9 and 'does not wet' in 0, while guessing that metals alone are wetted gets 50. No nitride, silica or passivated face was among these. A search of twice the effort from another seed, on 25 random pairs of this sort, ended over 0.1 eV lower for 8 of 129 structures and as much higher for 1 (by at most 1.2 eV, or 11% of that one's binding against free atoms). It found 6 forms that the first hadn't, and missed 3. With a denser mesh (and a metal one layer thicker) or a wider sheet, the binding per atom of 12 clusters of four against free atoms moved by at most 0.09 eV (2%). Heaped less flat moved by at most 0.11 eV (10% of its mean size), but for one case whose new search missed the lowest heap, by 2.0 eV.", "doubts": ["Some of these results are doubtful; see the notes after them."], "note": "Its flat form's atoms differ in height by 1.1 Å, so that form isn't a level layer.", "energies_eV": {"binding per atom, against lone adatoms": {"r²SCAN+rVV10": 1.82, "PBEsol": 2.68, "rev-vdW-DF2": 2.35, "HSE06+D3(BJ)": 1.15}, "binding of the last atom, against a lone adatom": {"r²SCAN+rVV10": 3.0, "PBEsol": 4.4, "rev-vdW-DF2": 3.88}, "energy per atom over the bulk metal": {"r²SCAN+rVV10": 2.23, "PBEsol": 2.33, "rev-vdW-DF2": 2.17}, "binding per atom, against free atoms": {"r²SCAN+rVV10": 2.66, "PBEsol": 3.49, "rev-vdW-DF2": 3.0, "HSE06+D3(BJ)": 1.75}, "binding against two clusters, of 4 and 2 atoms": {"r²SCAN+rVV10": 3.59, "PBEsol": 4.54, "rev-vdW-DF2": 4.01, "HSE06+D3(BJ)": 2.14}, "binding against two clusters, of 3 and 3 atoms": {"r²SCAN+rVV10": 4.62, "PBEsol": 5.15, "rev-vdW-DF2": 4.59}}, "agreement_on_the_sign": {"binding per atom, against lone adatoms": "all 4 methods agree"}, "changes_of_form": ["In PBEsol the flat cluster reacted with the surface.", "In rev-vdW-DF2 the flat cluster became heaped.", "Of the flat structures that r²SCAN+rVV10 followed, 4 became heaped. So the one that is given may be barely stable, or a saddle."], "reacted_over_the_lowest_intact_in_r²SCAN+rVV10_eV": -0.5, "structures_in_r²SCAN+rVV10": {"surface_cell_ang": [[12.86, 0.0], [-2.05, 12.69]], "flat": {"shape": "three-dimensional", "raised_atoms": 0, "distances_between_neighbours_ang": [2.24, 2.25, 2.25, 2.27, 2.31, 2.31, 2.38, 2.54], "each_atom's_nearest_in_the_slab_ang": ["O 2.05, H 2.30", "O 2.20, O 2.31", "O 2.07", "H 2.22, H 2.37", "H 1.98, O 2.34", "O 3.66"], "heights_over_the_clean_slab's_highest_atom_but_H_ang": [1.02, 0.92, 1.1, 1.91, 1.3, 1.98], "largest_move_of_a_slab_atom_but_H_ang": 0.82, "bader_charge_e": 0.31, "atoms'_Hirshfeld_moments_muB": [1.9, 2.0, 1.8, 1.9, 2.0, 2.4], "moment_of_the_cell_muB": 12.0, "highest_filled_and_lowest_empty_level_on_the_mesh_from_the_vacuum_eV": [-3.58, -2.9], "binding_within_the_cluster_lifted_off_and_frozen_eV": 11.48, "binding_of_that_frozen_cluster_to_the_slab_eV": 1.84, "distance_to_its_periodic_image_ang": 6.3, "atoms_from_its_middle_ang": ["Co 0.51 -1.02 -0.35", "Co -1.76 -1.47 -0.45", "Co -0.92 0.74 -0.28", "Co 1.48 0.79 0.54", "Co 3.65 0.86 -0.07", "Co -2.96 0.11 0.61"], "nearest_slab_atoms_ang": ["H 2.63 -0.52 -1.08", "O 2.14 -1.29 -1.57", "O -1.06 2.34 -1.59", "O -3.06 -3.09 -1.18", "H 2.06 2.43 -0.83", "O -1.78 -1.70 -2.75", "O 5.62 0.19 -1.15", "H -0.17 2.76 -1.47", "H -3.88 -3.27 -0.72", "H 6.33 -0.13 -0.58", "Si -3.10 -2.65 -2.77", "O 1.65 3.22 -1.32", "Si -1.42 1.92 -3.15", "O -0.59 0.59 -3.52", "Si 2.18 -1.37 -3.19", "O 4.78 1.49 -3.19"]}, "heaped": {"shape": "three-dimensional", "raised_atoms": 3, "distances_between_neighbours_ang": [2.23, 2.23, 2.25, 2.25, 2.27, 2.28, 2.3, 2.31, 2.31, 2.33, 2.34, 2.36, 3.17, 3.26, 3.28], "each_atom's_nearest_in_the_slab_ang": ["O 2.18", "H 3.42", "O 2.09", "O 2.10", "H 3.50", "H 3.31"], "heights_over_the_clean_slab's_highest_atom_but_H_ang": [0.69, 2.57, 1.13, 1.15, 3.08, 2.64], "largest_move_of_a_slab_atom_but_H_ang": 0.41, "bader_charge_e": 0.11, "atoms'_Hirshfeld_moments_muB": [2.1, 2.5, 2.1, 2.1, 2.5, 2.5], "moment_of_the_cell_muB": 14.0, "highest_filled_and_lowest_empty_level_on_the_mesh_from_the_vacuum_eV": [-3.9, -3.25], "binding_within_the_cluster_lifted_off_and_frozen_eV": 14.44, "binding_of_that_frozen_cluster_to_the_slab_eV": 1.54, "distance_to_its_periodic_image_ang": 10.0, "atoms_from_its_middle_ang": ["Co -0.68 -0.79 -1.19", "Co 0.35 -1.43 0.69", "Co 1.46 -0.05 -0.75", "Co -0.34 1.45 -0.73", "Co 0.62 0.83 1.21", "Co -1.42 -0.01 0.77"], "nearest_slab_atoms_ang": ["O 2.97 -0.30 -2.17", "O -0.84 2.86 -2.21", "O -1.30 -1.35 -3.19", "H -2.36 -2.65 -1.01", "H 3.89 -0.17 -1.89", "H -0.97 3.80 -2.01", "H 2.05 2.68 -1.40", "Si -0.26 -0.59 -4.21", "O -2.68 -3.14 -1.79", "Si -2.57 -2.40 -3.23", "Si -1.08 2.31 -3.75", "O -0.18 0.99 -3.95", "Si 2.75 -0.90 -3.70"]}, "reacted": {"shape": "three-dimensional", "distances_between_neighbours_ang": [2.22, 2.22, 2.24, 2.26, 2.28, 2.28, 2.32, 2.43, 2.48, 2.49, 2.53, 2.65], "each_atom's_nearest_in_the_slab_ang": ["O 2.04", "H 1.63, O 2.00, O 2.26", "O 2.05", "H 3.90", "O 1.96", "H 1.72"], "heights_over_the_clean_slab's_highest_atom_but_H_ang": [1.25, 0.95, 1.35, 3.45, 1.48, 2.98], "slab_bonds_parted": {"H–O": 1}, "largest_move_of_a_slab_atom_but_H_ang": 0.94, "bader_charge_e": 1.14, "atoms'_Hirshfeld_moments_muB": [1.9, 1.9, 1.9, 2.3, 1.9, 2.1], "moment_of_the_cell_muB": 12.0, "highest_filled_and_lowest_empty_level_on_the_mesh_from_the_vacuum_eV": [-3.52, -2.92], "distance_to_its_periodic_image_ang": 9.1, "atoms_from_its_middle_ang": ["Co -0.22 -1.04 -0.66", "Co -1.92 0.75 -0.96", "Co 1.99 -0.64 -0.56", "Co 0.92 -0.09 1.54", "Co 0.48 1.06 -0.43", "Co -1.25 -0.02 1.07"], "nearest_slab_atoms_ang": ["H -2.78 0.24 0.33", "O -0.64 2.10 -1.66", "O -0.82 -2.42 -2.03", "O 3.36 -1.49 -1.82", "O -3.75 1.24 -2.21", "H -1.70 -2.71 -1.76", "H 3.32 -2.46 -1.80", "H -4.11 2.10 -1.95", "Si -0.26 2.52 -3.14", "Si 3.55 -0.79 -3.31", "O 2.32 0.13 -3.74", "Si -0.50 -2.58 -3.65"]}}, "states_in_HSE06+D3(BJ)": {"flat": {"moment_of_the_cell_muB": 12.0, "highest_filled_and_lowest_empty_level_on_the_mesh_from_the_vacuum_eV": [-3.81, -2.53]}, "heaped": {"moment_of_the_cell_muB": 14.0, "highest_filled_and_lowest_empty_level_on_the_mesh_from_the_vacuum_eV": [-4.42, -2.37]}, "clean slab": {"band_edges_from_the_vacuum_on_a_2x2_mesh_through_Gamma_eV": [-9.17, -1.4]}}, "lone_adatom": {"binding_against_the_free_atom_eV": {"r²SCAN+rVV10": 0.84, "PBEsol": 0.81, "rev-vdW-DF2": 0.65, "HSE06+D3(BJ)": 0.59}, "in_r²SCAN+rVV10": {"each_atom's_nearest_in_the_slab_ang": ["O 2.04"], "heights_over_the_clean_slab's_highest_atom_but_H_ang": [0.94], "largest_move_of_a_slab_atom_but_H_ang": 0.46, "bader_charge_e": 0.12, "atoms'_Hirshfeld_moments_muB": [2.8], "moment_of_the_cell_muB": 3.0, "highest_filled_and_lowest_empty_level_on_the_mesh_from_the_vacuum_eV": [-4.69, -2.92]}}, "free_atom's_unpaired_electrons": {"r²SCAN+rVV10": 3.0, "PBEsol": 3.0, "rev-vdW-DF2": 3.0, "HSE06+D3(BJ)": 3.0}, "bulk_metal_cohesive_energy_eV": {"r²SCAN+rVV10": 4.89, "PBEsol": 5.82, "rev-vdW-DF2": 5.17}, "fcc_Co_over_the_hcp_that_is_the_reference_eV": {"r²SCAN+rVV10": -0.04, "PBEsol": 0.02, "rev-vdW-DF2": 0.02}, "clean_slab_in_r²SCAN+rVV10": {"band_edges_from_the_vacuum_on_a_2x2_mesh_through_Gamma_eV": [-8.31, -1.59]}, "other_runs": "Those of the lone adatom, the clean slab and the other references are in this pair's record of two atoms, and each smaller cluster's in its own.", "notes_on_the_results": {"doubts": ["Under the flat cluster of 5, a slab atom over 4.5 Å away moved by 1.5 Å, so its energy may include a change of the surface itself.", "Under the flat cluster, a slab atom over 4.5 Å away moved by 1.6 Å, so its energy may include a change of the surface itself.", "Under the heaped cluster, a slab atom over 4.5 Å away moved by 1.5 Å, so its energy may include a change of the surface itself.", "With 6 Co, a flat structure that was about 0.9 eV lower on the rough settings didn't keep that form as it was relaxed further. So the flat one that is left lies high, and the energies that would rest on it are left out.", "With 3, 4, 5 and 6 Co a reacted structure lies lower in r²SCAN+rVV10, so the intact ones that the energies use are only metastable.", "The program questioned the state or energy of the lone adatom in HSE06+D3(BJ) (dispersion_reference_change), the flat cluster in HSE06+D3(BJ) (lost_charge_order) and the heaped cluster in HSE06+D3(BJ) (unfinished_search)."]}, "run_times": ["relaxations with a learned potential, and not DFT, 4 runs (118 atoms): 1 to 45 s each on one shared H100.", "search for a cluster's structures on the learned potential PET-MAD-S v1.6.0 (118 atoms): 1,533 s on 8 vCPUs (AMD EPYC).", "search for a cluster's structures on the learned potential PET-OMat-S v1.0.0 (118 atoms): 1,089 s on 8 vCPUs (AMD EPYC).", "r²SCAN+rVV10 points of a first look at a cluster (first steps chosen on PET-OMat-S v1.0.0, corrected to them), in the DFT code, 7 runs (118 atoms): 174 to 333 s each on 8 vCPUs (AMD EPYC).", "r²SCAN+rVV10 points of a first look at a cluster, in the DFT code, 5 runs (118 atoms): 197 to 347 s each on 8 vCPUs (AMD EPYC).", "r²SCAN+rVV10 points of a first look at a cluster (first steps chosen on PET-MAD-S v1.6.0, corrected to them), in the DFT code, 4 runs (118 atoms): 147 to 394 s each on 8 vCPUs (AMD EPYC, Intel Xeon).", "r²SCAN+rVV10 points that relax a cluster (first steps chosen on PET-OMat-S v1.0.0, corrected to them), in the DFT code, 5 runs (118 atoms): 601 to 2,613 s each on 8 vCPUs (AMD EPYC).", "r²SCAN+rVV10 points that relax a cluster, in the DFT code, 4 runs (118 atoms): 233 to 743 s each on 8 vCPUs (AMD EPYC).", "r²SCAN+rVV10 points that relax a cluster (first steps chosen on PET-MAD-S v1.6.0, corrected to them), in the DFT code (118 atoms): 727 s on 8 vCPUs (AMD EPYC).", "r²SCAN+rVV10 points that relax a cluster, with the search for lower states (first steps chosen on PET-OMat-S v1.0.0, corrected to them), in the DFT code, 2 runs (118 atoms): 894 to 2,372 s each on 16 vCPUs (AMD EPYC).", "r²SCAN+rVV10 points that relax a cluster, with the search for lower states, in the DFT code, 2 runs (118 atoms): 875 to 1,221 s each on 16 vCPUs (AMD EPYC).", "r²SCAN+rVV10 points that relax a cluster, with the search for lower states (first steps chosen on PET-MAD-S v1.6.0, corrected to them), in the DFT code (118 atoms): 2,225 s on 16 vCPUs (AMD EPYC).", "PBEsol points that relax a cluster, with the search for lower states (first steps chosen on PET-OMat-S v1.0.0, corrected to them), in the DFT code (118 atoms): 2,151 s on 16 vCPUs (AMD EPYC).", "PBEsol points that relax a cluster, with the search for lower states, in the DFT code, 2 runs (118 atoms): 236 to 619 s each on 16 vCPUs (AMD EPYC, Intel Xeon).", "rev-vdW-DF2 points that relax a cluster, with the search for lower states (first steps chosen on PET-OMat-S v1.0.0, corrected to them), in the DFT code (118 atoms): 807 s on 16 vCPUs (AMD EPYC).", "HSE06+D3(BJ) single point, with no result as it ran out of memory: 13,881 s on 32 vCPUs (Intel Xeon).", "HSE06+D3(BJ) single point of a cluster on its slab, with the search for lower states, in the DFT code (118 atoms): 30,123 s on 60 vCPUs (Intel Xeon).", "r²SCAN+rVV10 single points of a cluster lifted off its slab, with the search for lower states, in the DFT code, 2 runs (6 atoms): 324 to 2,033 s each on 8 vCPUs (AMD EPYC, Intel Xeon).", "rev-vdW-DF2 points that relax a cluster, with the search for lower states, in the DFT code (118 atoms): 261 s on 16 vCPUs (AMD EPYC).", "HSE06+D3(BJ) single point of a cluster on its slab, with the search for lower states, in the DFT code (118 atoms): 603 s on one H200."]}